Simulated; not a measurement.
{"property": "local vibrational modes of a defect", "host": "β-Ga₂O₃", "formula": "Ga2O3", "defect": "N on a site of O paired with Zn on a site of Ga", "symbol": "N_O–Zn_Ga", "charge": "+3", "space_group_of_the_host": "C2/m", "series": ["Local modes of N on a site of O paired with another defect, in β-Ga₂O₃", "Local modes of N_O–Zn_Ga in β-Ga₂O₃, by charge", "Local modes of N_O–Zn_Ga(+3) across hosts"], "method": "Every value is calculated by DFT, and not measured, in the plane-wave PAW program VASP 6.6.1, and is in the meta-GGA r²SCAN unless it's under another method's name. The cell has 80 sites, on the lattice of r²SCAN in our DFT code, with one mean-value k-point, a cutoff of 500 eV and the PAW files Ga_d_GW, N_GW_new, O_GW_new and Zn_GW. Its charge has a uniform background, and its forces no correction for that. Each run began with a rough one in PBEsol, from neutral atoms, whose mismatch in charge can set off a BRMIX warning there. The form and spin that it starts from were the lowest at this charge in HSE06, in a search of many sites, shapes and spins in our DFT code, on an earlier build, in which this charge is stable for some Fermi levels. That leaves out states whose carrier spreads into the host's bands. Such a search misses a lower form in about 4% of cases. r²SCAN relaxed that start, and moved the light atom (N#1) by ±0.02 Å along three axes. The other force constants began as the perfect supercell's in r²SCAN, with guessed springs for new bonds. Those that a local mode needs were then calculated, by further moves along it, until at least 95% of it lay along calculated moves. That analysis is by our own code. To compare methods, the screened hybrid HSE06 and the GGAs PBEsol and RPBE were each set to relax the defect in that cell, and to move it there along the highest of those modes, up to three (only the highest of a degenerate set), allowing for a small change in their shape. All keep that one lattice. Each method's own would change its values. There is no dispersion term, spin–orbit coupling, temperature or zero-point expansion of the lattice.", "lab_check": "For modes of heavier atoms, r²SCAN passed a check against 45 measured lines in semiconductors, with none in an oxide. It found no mode for one. Its harmonic values of the rest were 2.0% off on average and 9% at worst, and its changes between defects in one host were 8% off, with the right sign in 269 of the 270 that were over 3%. HSE06 was about 2% off, and PBEsol and RPBE 3 to 4% too low. Over both H and heavier atoms, 45 isotope shifts were 4.6% off. Most of the measured lines were read in abstracts, reviews and tables, and no mode in a gap of the host's bands was among them.", "known_error": "In 95 defects in oxides, nitrides and other crystals with wide gaps, a cell of about twice this size changed local modes by 0.5% on average and 2.6% at most, but for one that relaxed otherwise. A 2×2×2 k-mesh changed those of about 120 defects by 0.2% on average and 3% at most. Harder PAW files at 950 eV changed 115 defects' modes by 0.5% on average and 7% at most. Moving every atom changed three defects' by at most 0.2%. A mode near a band's edge can count as local in one cell and not in another, and one can be missed if it's weakly localised, above all in a gap, or if it lies mostly on a displaced neighbour. Under 1,000 cm⁻¹ HSE06's values, which come from its forces, are now and then rough. ", "definitions": "A local mode here lies outside the perfect crystal's phonon bands (over 1% above their top, or in a gap and 2.5% clear of them), and has at least 30% of its kinetic energy on the light atoms and their neighbours. The defect's other atoms may have modes of their own, which are given apart, and only where they were calculated and lie over 2% above the bands. The point group is that of the atoms within about 3 Å of the defect, to 0.05 Å. Modes that it makes degenerate are given as one, at their mean, since the cell's shape and its k-points can split them, and can lower the point group too. Wavenumbers are harmonic unless they're called anharmonic, and are for each element's commonest isotope. Whether a mode shows in infrared absorption or Raman scattering isn't calculated. A light atom's force constants and own wavenumbers are with every other atom held, along its three principal axes, and aren't lines of a spectrum. Its quartiles are those of the wavenumbers among which its kinetic energy along that axis is shared once all atoms move. Inside the host's bands these are rough, since they rest mostly on the perfect crystal's force constants, and are no sharp lines. A small v is a vacancy.", "structure_in_r²SCAN": {"shape": "One Zn lies 0.37 Å from a 4-fold site of Ga, with 3 O at 1.85 to 1.90 Å and 1 N at 2.33 Å. One N lies between the sites, with 2 O at 1.38 Å. A 3-fold site of O is empty, 2.20 Å from the Zn and 1.41 Å from the N. Those two atoms are 2.33 Å apart. Of the host's other atoms, these have drawn apart: O–Ga from 1.94 to 2.77 Å and Ga–O from 1.94 to 2.79 Å.", "point_group": "C1, but within 0.15 Å of Cs", "atoms_Å": {"N#1": "0.000 0.000 0.000", "O#2": "-0.767 1.101 0.310", "O#3": "-0.773 -1.098 0.321", "Zn#4": "1.798 -0.010 1.478", "O#5": "-2.659 0.006 -1.504"}, "largest_force_left_eV/Å": 0.008}, "electrons_in_r²SCAN": {"net_spin_μB": 1, "moments_in_the_atoms'_spheres_μB": {"N#1": 0.54, "O#2": 0.1, "O#3": 0.09}, "least_gap_within_one_spin_at_the_k_point_eV": 2.2, "energies_of_other_net_spins_above_it_unrelaxed_eV": {"3 μB": 3.68}}, "top_of_the_host's_phonon_bands_in_r²SCAN": "809 cm⁻¹, from the force constants of a perfect cell of 170 sites. Those lack the long-range field of the longest longitudinal optical waves, which may lie higher, or in a gap. Without that field a gap among the optical bands can also close, and a mode in it then isn't listed.", "local_modes": [{"r²SCAN_wavenumber_cm⁻¹": 1021, "degeneracy": 1, "lies": "26% above the host's phonon bands", "shares_of_its_kinetic_energy": {"N#1": 0.6, "O#2": 0.2, "O#3": 0.19}, "moves_for_a_longest_of_1": {"N#1": "0.92 -0.03 -0.39", "O#2": "-0.39 0.35 0.15", "O#3": "-0.37 -0.33 0.15"}, "changes_of_bonds_with_those_moves": {"N#1–O#2": 1.15, "N#1–O#3": 1.09}, "isotopes_in_r²SCAN": [{"change": "¹⁵N in place of ¹⁴N at N#1", "wavenumber_cm⁻¹": 1001, "shift_cm⁻¹": -20.6}], "by_method_cm⁻¹": {"r²SCAN": 1021, "HSE06": 1106, "PBEsol": 1008, "RPBE": 984}, "methods'_range_as_%_of_their_mean": 11.8}, {"r²SCAN_wavenumber_cm⁻¹": 834, "degeneracy": 1, "lies": "3% above the host's phonon bands, but so near them that the longest longitudinal optical waves, which the cell lacks, may reach it", "motion": "N#1 moves to and fro between O#2 and O#3, lengthening one distance as it shortens the other: an asymmetric stretch.", "shares_of_its_kinetic_energy": {"N#1": 0.47, "O#3": 0.16, "O#2": 0.15, "O#5": 0.07}, "moves_for_a_longest_of_1": {"N#1": "0.03 1.00 -0.02", "O#2": "0.24 -0.47 -0.07", "O#3": "-0.27 -0.47 0.09", "O#5": "0.00 -0.35 0.00"}, "changes_of_bonds_with_those_moves": {"N#1–O#2": -1.31, "N#1–O#3": 1.36}, "isotopes_in_r²SCAN": [{"change": "¹⁵N in place of ¹⁴N at N#1", "wavenumber_cm⁻¹": 822, "shift_cm⁻¹": -12.7}], "by_method_cm⁻¹": {"r²SCAN": 834, "HSE06": 945, "PBEsol": 845, "RPBE": 809}, "methods'_range_as_%_of_their_mean": 15.8}], "light_atoms_in_r²SCAN": [{"atom": "N#1", "neighbours_Å": {"O#2": 1.377, "O#3": 1.381}, "angle_between_them_°": 106, "principal_axes": [{"axis": "-0.92 0.02 0.40", "force_constant_eV/Å²": 36.1, "own_wavenumber_cm⁻¹": 837, "quartiles_cm⁻¹": [340, 1020, 1020]}, {"axis": "-0.01 -1.00 0.01", "force_constant_eV/Å²": 21.2, "own_wavenumber_cm⁻¹": 641, "quartiles_cm⁻¹": [200, 760, 830]}, {"axis": "0.40 0.00 0.92", "force_constant_eV/Å²": 7.08, "own_wavenumber_cm⁻¹": 371, "quartiles_cm⁻¹": [320, 360, 400]}]}], "bonds_by_method_Å": {"mean from N#1 to O#2 and O#3": {"r²SCAN": 1.379, "HSE06": 1.357, "PBEsol": 1.373, "RPBE": 1.388}}, "host_crystal": {"primitive_cell_Å": ["0.0000 3.0398 0.0000", "-1.3888 0.0000 5.6410", "6.1283 -1.5199 0.0022"], "supercell_matrices": {"80 sites": [[-1, 1, -1], [2, 0, -1], [-3, -1, -1]]}}, "run_times": ["r²SCAN relaxation, force constants and local modes, in VASP, in the small cell (80 atoms): 5,403 s on 16 vCPUs (AMD EPYC).", "HSE06 relaxation and displacements, in VASP, in the small cell (80 atoms): 8,020 s on 32 vCPUs (Intel Xeon).", "PBEsol relaxation and displacements, in VASP, in the small cell (80 atoms): 2,174 s on 16 vCPUs (AMD EPYC).", "RPBE relaxation and displacements, in VASP, in the small cell (80 atoms): 1,940 s on 16 vCPUs (AMD EPYC).", "r²SCAN single point at another spin, in VASP, in the small cell (80 atoms): 360 s on 16 vCPUs (AMD EPYC)."]}